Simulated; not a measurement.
{"reaction": "WCl6 + SiH2 → W(SiH2Cl)Cl5", "what": "Insertion in the gas: SiH2 inserts into the W–Cl bond.", "about": "One reaction of two uncharged molecules in the gas. The first is a precursor for atomic layer or chemical vapour deposition, a fragment of one or the product of its earlier exchanges, and the other a co-reactant, etchant, by-product or radical that it may meet. Such reactions run where doses overlap, and are only analogues of those on a surface. The reaction was listed by rule, so the same pair may react faster in another way, and its molecules may never have been made. Each is taken as a monomer, though some, such as BH3 and many of Al's, dimerise. Formulas show which atoms are joined, and no multiple bonds.", "method": {"program": "PySCF 2.15.1, in Gaussian basis sets with density fitting. Elements beyond Kr have scalar-relativistic core potentials, and lighter ones no relativity.", "search": "The learned potential OrbMol-v2 searched each molecule's shapes, conformers and spins. It sought the path from random guesses with the bonds half made, and by drawing the free molecules together, and followed each saddle down on both sides. Isomers of one complex are taken to interconvert freely.", "structures": "The lowest few forms of each molecule and the lowest path's saddles were relaxed in ωB97X-D3(BJ), in def2-TZVP with def2-SVP on C and H. So were that path's intermediates, and the reactants' complex and the deepest one where the potential binds them by over 34 kJ/mol, in one whole spin. That functional also gave the harmonic vibrations (by finite differences), the dipoles, the Mayer bond orders and the Hirshfeld charges, whose free atoms are spherical, spin-restricted Hartree–Fock ones."}, "no_result": "No minimum was found in which W(SiH2Cl)Cl5 stays as it's written. In ωB97X-D3(BJ) the lowest of its 2 starts relaxed to a form in which a new Cl–Si bond has formed. So no path was sought.", "run_times": ["search over shapes, conformers and spins, with the learned potential OrbMol-v2, 3 runs (3 to 10 atoms): 13 to 46 s each on 4 vCPUs (AMD EPYC, Intel Xeon).", "ωB97X-D3(BJ) relaxations and vibrations, and single points in four functionals, in PySCF (7 atoms): 543 s on 8 vCPUs (AMD EPYC).", "ωB97X-D3(BJ) relaxations and vibrations, and single points in four functionals, in PySCF (3 atoms): 13 s on 4 vCPUs (AMD EPYC).", "ωB97X-D3(BJ) relaxations and vibrations, and single points in four functionals, in PySCF (10 atoms): 623 s on 16 vCPUs (AMD EPYC)."]}